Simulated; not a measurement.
{"formula": "YNi2Sn3", "space_group": "I4/mmm", "property": "plasma frequency and Fermi velocity", "method": {"name": "r²SCAN", "program": "The DFT code and BoltzTraP2 26.3.1", "known_error": "In our tests on 28 metals, its plasma frequencies missed the measured ones by 13% in the median and were mostly too high, most of all in the magnets Fe and FeSn, at 1.7 and 2.6 times the measured."}, "notes": ["BoltzTraP2 interpolated the bands from 3553 irreducible k-points. The sums over the Fermi surface are at 300 K, without spin–orbit coupling. The plasma frequency is Drude's, unscreened. All electrons are taken to have one mean free path λ, which isn't calculated. Correlations that make electrons heavier are left out."], "structure": {"cell": {"a": 4.39, "c": 25.575}, "sites": [["Y", "4e", 0, 0, 0.1606], ["Ni", "4d", 0, 0.5, 0.25], ["Ni", "4e", 0, 0, 0.3964], ["Sn", "4e", 0, 0, 0.2999], ["Sn", "8g", 0, 0.5, 0.0566]], "relaxed_in": "r²SCAN", "starting_structure": "a guess, made by putting other elements into a structure that a learned potential had relaxed, and scaling its cell"}, "values": {"plasma_frequency_eV": 4.17, "rms_fermi_velocity_1e5_m_per_s": 5.48, "resistivity_times_mean_free_path_1e-16_ohm_m2": 16.2, "lowest_plasma_frequency_eV": 2.8, "highest_plasma_frequency_eV": 4.71, "resistivity_times_mean_free_path_along_best_axis_1e-16_ohm_m2": 12.7, "resistivity_times_mean_free_path_along_worst_axis_1e-16_ohm_m2": 36.4}, "ground_state": {"method": "r²SCAN", "program": "dft", "energy_above_hull_meV_per_atom": 31, "magnetic_order": "none"}, "notes_on_the_results": {"notes": ["The plasma frequency is 4.71 eV in the ab plane and 2.80 along c, with a root mean square of 4.17. On their own k-mesh, these sums have 0.46 states per eV and atom at the Fermi level.", "The resistivity times λ is 12.7 × 10⁻¹⁶ Ω m² in the ab plane and 36.4 along c, with a harmonic mean of 16.2."]}, "run_times": {"this_property": ["r²SCAN single point with band energies (12 atoms, 243 k-points, bands at 40 k-points): 41 s on 4 vCPUs (Intel Xeon).", "r²SCAN single point with band energies, 13 runs (12 atoms, 243 k-points): from 7 s (bands at 108 k-points) to 79 s (bands at 1,184 k-points) on 16 vCPUs, summing to 8.5 min.", "BoltzTraP2, band interpolation and Boltzmann transport, 5 runs (12 atoms, 7 bands): from 7 s (40 irreducible k-points) to 24 s (1,380 irreducible k-points) on 4 vCPUs (Intel Xeon), summing to 59 s.", "BoltzTraP2, band interpolation and Boltzmann transport (12 atoms, 7 bands, 3,553 irreducible k-points): 58 s on 32 vCPUs (AMD EPYC).", "Together these used 2.9 vCPU-hours."]}}